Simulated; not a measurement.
{"material": "Fm-3m Li₂Te(111) on P-3m1 ThCu₂P₂(0001)", "family": "junctions of semiconductors and insulators", "design": {"substrate": "ThCu2P2", "film": "Li2Te", "fit": 1}, "method": "One abrupt interface between two stoichiometric slabs in vacuum, at 0 K, with the film strained to the substrate. Indices are on the axes of each space group's standard setting. Each crystal was relaxed beforehand in r²SCAN+rVV10 in VASP. The learned potential PET-MAD ranked its faces and endings, and with D3 chose the arrangement, and but for magnetic metals and some other magnets set the film's thinning and inner displacements and each slab's far face, which DFT holds as they are. r²SCAN+rVV10 in our DFT code (PAW, 480 eV, dipole correction) relaxed up to 6 Å on each side of the interface, and the same atoms of each slab alone, for up to three pairs of endings. The values are those of the pair with the highest work of separation less the cost of its two cuts, which is the potential's less what the bare slabs gain in DFT. Band edges are those of the unstrained bulk crystals in HSE06, plus any spin–orbit shift from r²SCAN in VASP, lined up by the atoms' potentials in each slab's middle, and followed to the interface along any field there.", "check_against_measurements": {"summary": "The valence offsets were compared with published measurements on 103 pairs, whatever face was measured, and the conduction offsets on 40, many of them derived from measured gaps. They were 0.91 and 0.93 eV off (root mean square). Half of the valence offsets were within 0.38 eV, but 19 missed by over 1 eV, and the worst by 3.9 eV. Sorted afterwards, those with a face that is said to be made neutral by a partly filled plane, or with a warning of a field, did no better than predicting no change, and those with a gap of over 6 eV were about 1.2 eV off. The work and the dipole are unchecked. About a fifth of the library was added after this comparison: most of its magnets, ordered alloys and semimetals, every crystal of over 24 atoms, and those with Pr, Nd or a noble gas.", "properties": {"valence offset": {"bar": "missed, with a mean error in a change of 0.92 eV, against a bar of 0.35 and 1.76 for predicting no change", "least_change_taken_as_resolved": "0.95 eV"}, "conduction offset": {"bar": "missed, with a mean error in a change of 0.70 eV, against a bar of 0.35 and 1.42 for predicting no change", "least_change_taken_as_resolved": "0.95 eV"}}}, "known_limit": "Our DFT code often warns that a k-mesh, which is shifted off Γ, lacks the crystal's symmetry. For 107 bulk crystals with that warning, the HSE06 gaps were within 0.1 eV of VASP's. Its effect on the slabs is untested.", "warnings": ["Nothing tests how far the two crystals would react in time, or whether this interface could be grown. Other faces, endings or oxygen contents can give very different values."], "substrate": {"formula": "ThCu2P2", "space_group": "P-3m1", "lattice_lengths_A": [3.998, 3.998, 6.475], "face": "(0001)", "cells_in_the_ending": 1, "outer_planes_before_relaxing": "Cu, P at 0.6 Å, Th at 2.4 Å", "on_the_relaxed_bare_face": "each element's outermost atom lies at a depth of 0.0 Å for Cu, 0.3 Å for P and 2.1 Å for Th", "hse06_gap_eV": 0.35, "r2scan_rvv10_gap_without_spin_orbit_coupling_eV": 0.2, "spin_orbit_coupling_included": true, "bare_ionisation_energy_eV": 4.83, "bare_electron_affinity_eV": 4.48}, "film": {"formula": "Li2Te", "space_group": "Fm-3m", "lattice_lengths_A": [6.484, 6.484, 6.484], "face": "(111)", "cells_in_the_ending": 1, "outer_planes_before_relaxing": "Li, Te at 0.9 Å, Li at 1.9 Å", "on_the_relaxed_bare_face": "each element's outermost atom lies at a depth of 0.0 Å for Li and 0.6 Å for Te", "note": "The lattice lengths are the unstrained crystal's, and the bare levels the strained film's.", "hse06_gap_eV": 2.92, "r2scan_rvv10_gap_without_spin_orbit_coupling_eV": 2.86, "spin_orbit_coupling_included": true, "bare_ionisation_energy_eV": 4.65, "bare_electron_affinity_eV": 1.73}, "fit": "3 cells of Li₂Te(111) on 4 of ThCu₂P₂(0001), with [11-2] along [11-20], in 55.4 Å² and 125 atoms; the film is strained by +0.7% and +0.7% in the plane and −0.2% along its normal", "values": {"valence_offset_eV": -0.81, "conduction_offset_eV": 1.76, "work_of_separation_J_per_m2": 0.56, "shortest_distance_across_A": 2.6, "interface_dipole_eV": -0.99, "alignment": "straddling (type I), with the lower conduction edge in ThCu₂P₂ and the higher valence edge in ThCu₂P₂"}, "standard_errors": {}, "definitions": {"valence_offset_eV": "The film's valence edge less the substrate's.", "conduction_offset_eV": "The film's conduction edge less the substrate's.", "work_of_separation_J_per_m2": "The energy to part the interface into two relaxed slabs, with the film still strained.", "shortest_distance_across_A": "The shortest distance between an atom of the substrate and one of the film.", "interface_dipole_eV": "How far joining raises the film's levels against the substrate's, from where a common vacuum level puts them."}, "search": ["the learned potential PET-MAD, with D3's dispersion, relaxed 32 placings, and has a work of separation of 0.72 J/m² for this one", "ThCu₂P₂ ends, before relaxing and in one cell of its face, in Cu, P at 0.6 Å, Th at 2.4 Å", "Li₂Te ends, before relaxing and in one cell of its face, in Li, Te at 0.9 Å, Li at 1.9 Å"], "other_endings": [], "bonding": "shortest distance across 2.60 Å (Li–Cu, the film's atom first); contacts within 1.17 times their covalent radii and 0.7 Å of both atoms' shortest: Li–Cu 5.4 per nm² at 2.60 Å, Li–P 5.4 per nm² at 2.70 Å, Te–Cu 5.4 per nm² at 3.01–3.02 Å", "structure": {"cell_A": [[7.996, 0.0, 0.0], [-3.998, 6.924, 0.0], [0.0, 0.0, 56.0]], "symbols": "Cu P Th P Cu Cu P Th P Cu Cu P Th P Cu Cu P Th P Cu Cu P Th P Cu Cu P Th P Cu Cu P Th P Cu Cu P Th P Cu Cu P Th P Cu Cu P Th P Cu Cu P Th P Cu Cu P Th P Cu Cu P Th P Cu Cu P Th P Cu Cu P Th P Cu Cu P Th P Cu Li Te Li Li Te Li Li Te Li Li Te Li Li Te Li Li Te Li Li Te Li Li Te Li Li Te Li Li Te Li Li Te Li Li Te Li Li Te Li Li Te Li Li Te Li", "substrate_atoms": 80, "positions_from_the_learned_potential_A": [[2.0, 1.15, 7.0], [-0.0, 2.31, 7.22], [3.99, 6.92, 9.01], [2.0, 1.15, 10.74], [0.0, 2.31, 11.38], [2.0, 1.15, 13.14], [0.0, 2.31, 13.75], [0.0, 0.0, 15.49], [2.0, 1.15, 17.24], [0.0, 2.31, 17.85], [2.0, 1.15, 19.61], [0.0, 2.31, 20.23], [0.0, 0.0, 21.97], [2.0, 1.15, 23.71], [0.0, 2.31, 24.33], [2.0, 1.15, 26.12], [0.01, 2.32, 26.74], [0.0, 0.01, 28.46], [2.0, 1.15, 30.23], [-0.05, 2.19, 30.64], [-0.0, 4.61, 7.0], [-2.0, 5.77, 7.22], [5.99, 3.46, 9.01], [-0.0, 4.62, 10.74], [-2.0, 5.77, 11.38], [0.0, 4.62, 13.14], [-2.0, 5.77, 13.75], [-2.0, 3.46, 15.49], [0.0, 4.62, 17.24], [-2.0, 5.77, 17.85], [0.0, 4.62, 19.61], [-2.0, 5.77, 20.23], [-2.0, 3.46, 21.97], [0.0, 4.62, 23.71], [-2.0, 5.77, 24.33], [0.0, 4.62, 26.13], [-2.01, 5.76, 26.74], [6.0, 3.45, 28.49], [0.04, 4.53, 30.22], [-1.87, 5.77, 30.66], [5.99, 1.15, 7.0], [3.99, 2.31, 7.22], [-0.0, 6.92, 9.01], [6.0, 1.15, 10.74], [4.0, 2.31, 11.38], [6.0, 1.15, 13.14], [4.0, 2.31, 13.75], [4.0, -0.0, 15.49], [6.0, 1.15, 17.24], [4.0, 2.31, 17.85], [6.0, 1.15, 19.61], [4.0, 2.31, 20.23], [4.0, -0.0, 21.97], [6.0, 1.15, 23.71], [4.0, 2.31, 24.33], [6.0, 1.15, 26.13], [4.01, 2.29, 26.74], [-0.02, 6.91, 28.46], [5.91, 1.15, 30.22], [3.93, 2.41, 30.66], [3.99, 4.61, 7.0], [1.99, 5.77, 7.22], [1.99, 3.46, 9.01], [4.0, 4.62, 10.74], [2.0, 5.77, 11.38], [4.0, 4.62, 13.14], [2.0, 5.77, 13.75], [2.0, 3.46, 15.49], [4.0, 4.62, 17.24], [2.0, 5.77, 17.85], [4.0, 4.62, 19.61], [2.0, 5.77, 20.23], [2.0, 3.46, 21.97], [4.0, 4.62, 23.71], [2.0, 5.77, 24.33], [4.0, 4.61, 26.13], [2.0, 5.77, 26.74], [2.02, 3.44, 28.46], [4.05, 4.69, 30.22], [2.0, 5.76, 30.47], [4.65, 5.76, 49.0], [5.98, 3.45, 48.35], [7.32, 1.14, 47.39], [5.98, 3.44, 45.54], [7.31, 1.14, 44.61], [4.65, 5.75, 43.68], [7.31, 1.14, 41.81], [4.65, 5.75, 40.88], [5.98, 3.44, 39.94], [4.65, 5.75, 38.08], [5.98, 3.44, 37.18], [-0.66, 1.16, 36.26], [5.99, 3.45, 34.38], [-0.81, 5.77, 33.48], [4.46, 5.74, 32.66], [4.65, 1.14, 49.0], [1.99, 5.75, 48.35], [3.32, 3.45, 47.39], [1.98, 5.75, 45.54], [3.32, 3.44, 44.61], [4.65, 1.14, 43.68], [3.32, 3.44, 41.81], [4.65, 1.14, 40.88], [1.98, 5.75, 39.94], [4.65, 1.14, 38.08], [1.98, 5.75, 37.13], [3.33, 3.41, 36.25], [1.99, 5.76, 34.36], [-0.6, 1.23, 33.48], [4.75, 0.98, 32.67], [0.65, 3.45, 49.0], [1.99, 1.14, 48.35], [-0.68, 5.75, 47.39], [1.98, 1.14, 45.54], [-0.68, 5.75, 44.61], [0.65, 3.44, 43.68], [-0.68, 5.75, 41.81], [0.65, 3.44, 40.88], [1.98, 1.14, 39.94], [0.65, 3.44, 38.08], [1.98, 1.13, 37.2], [-0.72, 5.76, 36.26], [1.98, 1.14, 34.42], [3.36, 3.33, 33.47], [0.74, 3.62, 32.68]], "relaxed_positions_A": [[2.0, 1.15, 7.0], [-0.0, 2.31, 7.22], [3.99, 6.92, 9.01], [2.0, 1.15, 10.74], [0.0, 2.31, 11.38], [2.0, 1.15, 13.14], [0.0, 2.31, 13.75], [0.0, 0.0, 15.49], [2.0, 1.15, 17.24], [0.0, 2.31, 17.85], [2.0, 1.15, 19.61], [0.0, 2.31, 20.23], [0.0, 0.0, 21.97], [2.0, 1.15, 23.71], [0.0, 2.31, 24.33], [1.98, 1.16, 26.08], [-0.02, 2.32, 26.69], [-0.0, 0.02, 28.44], [1.98, 1.16, 30.21], [-0.08, 2.18, 30.67], [-0.0, 4.61, 7.0], [-2.0, 5.77, 7.22], [5.99, 3.46, 9.01], [-0.0, 4.62, 10.74], [-2.0, 5.77, 11.38], [0.0, 4.62, 13.14], [-2.0, 5.77, 13.75], [-2.0, 3.46, 15.49], [0.0, 4.62, 17.24], [-2.0, 5.77, 17.85], [0.0, 4.62, 19.61], [-2.0, 5.77, 20.23], [-2.0, 3.46, 21.97], [0.0, 4.62, 23.71], [-2.0, 5.77, 24.33], [-0.02, 4.63, 26.09], [-2.03, 5.77, 26.69], [5.98, 3.46, 28.46], [0.02, 4.54, 30.2], [-1.87, 5.78, 30.67], [5.99, 1.15, 7.0], [3.99, 2.31, 7.22], [-0.0, 6.92, 9.01], [6.0, 1.15, 10.74], [4.0, 2.31, 11.38], [6.0, 1.15, 13.14], [4.0, 2.31, 13.75], [4.0, 0.0, 15.49], [6.0, 1.15, 17.24], [4.0, 2.31, 17.85], [6.0, 1.15, 19.61], [4.0, 2.31, 20.23], [4.0, 0.0, 21.97], [6.0, 1.15, 23.71], [4.0, 2.31, 24.33], [5.99, 1.15, 26.09], [3.99, 2.3, 26.69], [-0.04, 6.92, 28.44], [5.89, 1.16, 30.21], [3.91, 2.42, 30.68], [3.99, 4.61, 7.0], [1.99, 5.77, 7.22], [1.99, 3.46, 9.01], [4.0, 4.62, 10.74], [2.0, 5.77, 11.38], [4.0, 4.62, 13.14], [2.0, 5.77, 13.75], [2.0, 3.46, 15.49], [4.0, 4.62, 17.24], [2.0, 5.77, 17.85], [4.0, 4.62, 19.61], [2.0, 5.77, 20.23], [2.0, 3.46, 21.97], [4.0, 4.62, 23.71], [2.0, 5.77, 24.33], [3.97, 4.61, 26.09], [1.98, 5.77, 26.7], [2.0, 3.44, 28.43], [4.03, 4.69, 30.21], [1.99, 5.77, 30.5], [4.65, 5.76, 49.1], [5.99, 3.45, 48.45], [7.32, 1.14, 47.49], [5.98, 3.45, 45.64], [7.32, 1.14, 44.71], [4.65, 5.76, 43.78], [7.32, 1.14, 41.91], [4.65, 5.76, 40.98], [5.98, 3.45, 40.04], [4.65, 5.76, 38.17], [5.98, 3.45, 37.26], [-0.66, 1.17, 36.31], [5.98, 3.45, 34.44], [-0.81, 5.78, 33.5], [4.44, 5.74, 32.65], [4.65, 1.14, 49.1], [1.99, 5.76, 48.45], [3.32, 3.45, 47.49], [1.98, 5.76, 45.64], [3.32, 3.45, 44.71], [4.65, 1.14, 43.78], [3.32, 3.45, 41.91], [4.65, 1.14, 40.98], [1.99, 5.76, 40.04], [4.65, 1.14, 38.17], [1.99, 5.76, 37.2], [3.34, 3.41, 36.31], [1.99, 5.76, 34.43], [-0.59, 1.25, 33.49], [4.77, 0.97, 32.65], [0.66, 3.45, 49.1], [1.99, 1.14, 48.45], [-0.67, 5.76, 47.49], [1.98, 1.14, 45.64], [-0.68, 5.76, 44.71], [0.65, 3.45, 43.78], [-0.68, 5.76, 41.91], [0.65, 3.45, 40.98], [1.99, 1.14, 40.04], [0.65, 3.45, 38.17], [1.99, 1.14, 37.28], [-0.72, 5.76, 36.31], [1.99, 1.14, 34.48], [3.36, 3.32, 33.5], [0.75, 3.64, 32.65]], "largest_force_eV_per_A": 0.026}, "run_times": ["structure search with the learned potential PET-MAD and D3 (125 atoms): 134 s on 16 vCPUs (AMD EPYC).", "r²SCAN+rVV10 potentials and edges of a bulk crystal in our DFT code, 2 runs (3 to 5 atoms): 5 to 8 s each on 16 vCPUs (AMD EPYC).", "HSE06 band edges of a bulk crystal in our DFT code, 2 runs (3 to 5 atoms): 6 to 13 s each on 16 vCPUs (Intel Xeon).", "r²SCAN+rVV10 relaxation of a slab in our DFT code, 3 runs (45 to 125 atoms): 16 to 186 s each on 16 vCPUs (Intel Xeon).", "r²SCAN+rVV10 single point of a slab in our DFT code, 3 runs (45 to 125 atoms): 39 to 328 s each on 16 vCPUs (Intel Xeon)."]}